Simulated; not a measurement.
{"formula": "SrCaZnAs2", "space_group": "Cmc2_1", "property": "Raman spectrum", "method": {"name": "harmonic modes at Γ, from force constants by displacements in r²SCAN+rVV10, and Born charges and Raman tensors by perturbation theory in r²SCAN, with Placzek's formula for a powder's areas at 532 nm and 300 K, off resonance", "program": "The DFT code, with our own scripts for the modes, their symmetries and their areas", "known_error": "In our tests on 40 insulators, half of 110 measured Raman lines were met within 1.4%, and nine in ten within 7%; the line of largest area was the one that is measured strongest in 8 of 10 crystals (whose spectra we took from memory), and no efficiency was set against a measured one."}, "notes": ["Strongest means of largest area. Widths aren't calculated, and a narrow line may stand taller.", "Only a few kinds of bond are examined in naming a mode's motion, so it may also stretch others.", "Polar modes are given at their transverse frequencies, with only the Raman area that is scattered within about 15 cm⁻¹ of those. Their longitudinal and oblique waves scatter at other frequencies, and are left out of the lines, the total and the shares.", "Stability away from Γ wasn't calculated."], "caution": "Some of these results are doubtful; see the notes after them.", "structure": {"cell": {"a": 4.261, "b": 16.57, "c": 6.993}, "sites": [["Sr", "4a", 0, 0.2024, 0], ["Ca", "4a", 0, 0.025, 0.3083], ["Zn", "4a", 0, 0.408, 0.1511], ["As", "4a", 0, 0.1641, 0.5573], ["As", "4a", 0, 0.44, 0.5195]], "relaxed_in": "r²SCAN+rVV10", "starting_structure": "a guess, made by putting other elements into another crystal's structure, and relaxing or resizing it with learned potentials"}, "values": {"lines_allowed_by_symmetry": 27, "strongest_line_cm-1": 108, "strongest_line_percent_of_area": 16, "strongest_line_efficiency_1e-9_per_cm_per_sr": 580, "total_efficiency_1e-9_per_cm_per_sr": 3500, "lines": [{"frequency_cm-1": 79, "symmetry": "A1", "area_percent_of_strongest": 46, "kinetic_energy_and_motion": "Sr 67%, Zn 17%"}, {"frequency_cm-1": 82, "symmetry": "A2", "area_percent_of_strongest": 66, "kinetic_energy_and_motion": "Sr 54%, As 31%, Zn 15%"}, {"frequency_cm-1": 83, "symmetry": "A1", "area_percent_of_strongest": 23, "kinetic_energy_and_motion": "Zn 44%, As 29%, Sr 25%"}, {"frequency_cm-1": 86, "symmetry": "B2", "area_percent_of_strongest": "<1", "kinetic_energy_and_motion": "As 39%, Zn 37%, Sr 21%"}, {"frequency_cm-1": 103, "symmetry": "B1", "area_percent_of_strongest": 1, "kinetic_energy_and_motion": "Sr 64%"}, {"frequency_cm-1": 107, "symmetry": "B2", "area_percent_of_strongest": 10, "kinetic_energy_and_motion": "Sr 65%, Zn 30%"}, {"frequency_cm-1": 108, "symmetry": "A1", "area_percent_of_strongest": 100, "kinetic_energy_and_motion": "As 52%, Zn 22%, Ca 20%"}, {"frequency_cm-1": 110, "symmetry": "A2", "area_percent_of_strongest": 9, "kinetic_energy_and_motion": "Zn 39%, Sr 34%, As 25%"}, {"frequency_cm-1": 115, "symmetry": "A1", "area_percent_of_strongest": 8, "kinetic_energy_and_motion": "As 36%, Zn 25%, Sr 20%; stretches Zn–As"}, {"frequency_cm-1": 124, "symmetry": "B2", "area_percent_of_strongest": 3, "kinetic_energy_and_motion": "As 42%, Zn 37%"}, {"frequency_cm-1": 124, "symmetry": "B1", "area_percent_of_strongest": 6, "kinetic_energy_and_motion": "As 59%, Zn 28%"}, {"frequency_cm-1": 145, "symmetry": "B2", "area_percent_of_strongest": 21, "kinetic_energy_and_motion": "Sr 54%, As 45%"}, {"frequency_cm-1": 147, "symmetry": "A1", "area_percent_of_strongest": 41, "kinetic_energy_and_motion": "As 40%, Sr 36%, Zn 17%"}, {"frequency_cm-1": 153, "symmetry": "A2", "area_percent_of_strongest": 21, "kinetic_energy_and_motion": "As 89%"}, {"frequency_cm-1": 161, "symmetry": "A1", "area_percent_of_strongest": 23, "kinetic_energy_and_motion": "As 49%, Zn 32%; stretches Zn–As"}, {"frequency_cm-1": 163, "symmetry": "B2", "area_percent_of_strongest": 5, "kinetic_energy_and_motion": "As 59%, Zn 20%, Sr 17%"}, {"frequency_cm-1": 166, "symmetry": "A1", "area_percent_of_strongest": 93, "kinetic_energy_and_motion": "As 73%; stretches Zn–As"}, {"frequency_cm-1": 176, "symmetry": "B2", "area_percent_of_strongest": 14, "kinetic_energy_and_motion": "As 92%"}, {"frequency_cm-1": 179, "symmetry": "A2", "area_percent_of_strongest": "<1", "kinetic_energy_and_motion": "Ca 76%, As 18%"}, {"frequency_cm-1": 180, "symmetry": "B2", "area_percent_of_strongest": 3, "kinetic_energy_and_motion": "As 52%, Zn 47%; stretches Zn–As"}, {"frequency_cm-1": 195, "symmetry": "B1", "area_percent_of_strongest": 12, "kinetic_energy_and_motion": "As 55%, Zn 34%; stretches Zn–As"}, {"frequency_cm-1": 204, "symmetry": "A2", "area_percent_of_strongest": 1, "kinetic_energy_and_motion": "Zn 41%, As 38%, Ca 20%; stretches Zn–As"}, {"frequency_cm-1": 204, "symmetry": "A1", "area_percent_of_strongest": 56, "kinetic_energy_and_motion": "Ca 69%, As 30%"}, {"frequency_cm-1": 219, "symmetry": "B2", "area_percent_of_strongest": 9, "kinetic_energy_and_motion": "Ca 77%, As 18%"}, {"frequency_cm-1": 221, "symmetry": "B1", "area_percent_of_strongest": 9, "kinetic_energy_and_motion": "Ca 61%, As 28%"}, {"frequency_cm-1": 224, "symmetry": "A1", "area_percent_of_strongest": 25, "kinetic_energy_and_motion": "Ca 46%, As 33%, Zn 20%"}, {"frequency_cm-1": 263, "symmetry": "B2", "area_percent_of_strongest": "<1", "kinetic_energy_and_motion": "Ca 92%"}], "optical_modes_by_where_symmetry_allows_them": {"Raman": "5A2", "Raman and infrared": "9A1 + 4B1 + 9B2"}, "mean_electronic_permittivity": 9.12}, "ground_state": {"method": "r²SCAN+rVV10", "program": "dft", "energy_above_hull_meV_per_atom": 0, "magnetic_order": "none"}, "notes_on_the_results": {"notes": ["The line at 166 cm⁻¹ is 93% as strong as the strongest, so a small error could make them change places.", "In the vibration at 108 cm⁻¹, with the largest move of an atom taken as 0.1 Å, the first-order changes of length include −0.02 to +0.13 Å for Zn–As (2.53 to 2.68 Å long, and changing most at 2.68) and −0.03 to +0.12 Å for Sr–As (3.10 to 3.18 Å long, and changing most at 3.16).", "For the three strongest lines, the sites with at least 15% of the kinetic energy are: As1 (36%), Zn (22%), Ca (20%) and As2 (16%) in the A1 line at 108 cm⁻¹; As2 (70%) in the A1 line at 166 cm⁻¹; Sr (54%), As1 (28%) and Zn (15%) in the A2 line at 82 cm⁻¹. An element's sites are numbered in the structure's order.", "With a least direct gap of only 1.16 eV in r²SCAN+rVV10, the Raman strengths are rough, and in our test a gap of 1.2 eV gave ZnO the wrong strongest line. They grow fast as a gap narrows, so any error in the gap shows in them, and a laser of 2.33 eV that is near the real gap, or above it, gives other strengths, by resonance.", "The remaining notes are on the crystal's structure and ground state.", "At its size, the gap in r²SCAN+rVV10 is typically 20 to 40% too narrow, by our tests, and can be under half the real one."]}, "run_times": {"this_property": ["r²SCAN+rVV10 finite-difference Γ-point phonons with their ground state (10 atoms, 135 k-points): 1.7 min on 16 vCPUs (AMD EPYC).", "r²SCAN DFPT permittivity and Born charges with their ground state (10 atoms, 135 k-points, 288-point k-mesh for the density and further k-points of its own for the field's response): 99 s on 16 vCPUs (AMD EPYC).", "r²SCAN DFPT Raman tensors and χ⁽²⁾ with their ground state (10 atoms, 48 k-points, 384-point k-mesh for the density and further k-points of its own for the field's response): 11 min on 16 vCPUs (AMD EPYC).", "Together these used 3.7 vCPU-hours."]}}